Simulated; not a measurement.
{"formula": "Sc4IrGe8", "space_group": "Pmm2", "property": "plasma frequency and Fermi velocity", "method": {"name": "r²SCAN", "program": "The DFT code and BoltzTraP2 26.3.1", "known_error": "In our tests on 28 metals, its plasma frequencies missed the measured ones by 13% in the median and were mostly too high, most of all in the magnets Fe and FeSn, at 1.7 and 2.6 times the measured."}, "notes": ["BoltzTraP2 interpolated the bands from 1056 irreducible k-points. The sums over the Fermi surface are at 300 K, without spin–orbit coupling. The plasma frequency is Drude's, unscreened. All electrons are taken to have one mean free path λ, which isn't calculated. Correlations that make electrons heavier are left out."], "values": {"plasma_frequency_eV": 3.66, "rms_fermi_velocity_1e5_m_per_s": 5.03, "resistivity_times_mean_free_path_1e-16_ohm_m2": 20.0, "lowest_plasma_frequency_eV": 1.95, "highest_plasma_frequency_eV": 4.59, "resistivity_times_mean_free_path_along_best_axis_1e-16_ohm_m2": 12.8, "resistivity_times_mean_free_path_along_worst_axis_1e-16_ohm_m2": 58.0}, "structure": {"cell": {"a": 3.86, "b": 3.941, "c": 15.659}, "sites": [["Sc", "1a", 0, 0, 0], ["Sc", "1b", 0, 0.5, 0.482], ["Sc", "1c", 0.5, 0, 0.2016], ["Sc", "1d", 0.5, 0.5, 0.6924], ["Ir", "1a", 0, 0, 0.7755], ["Ge", "1a", 0, 0, 0.3424], ["Ge", "1a", 0, 0, 0.624], ["Ge", "1b", 0, 0.5, 0.1588], ["Ge", "1b", 0, 0.5, 0.8685], ["Ge", "1c", 0.5, 0, 0.5203], ["Ge", "1c", 0.5, 0, 0.8711], ["Ge", "1d", 0.5, 0.5, 0.0522], ["Ge", "1d", 0.5, 0.5, 0.3393]], "relaxed_in": "r²SCAN", "starting_structure": "a guess, made by putting other elements into a known structure and scaling its cell"}, "ground_state": {"method": "r²SCAN", "program": "dft", "energy_above_hull_meV_per_atom": 109, "magnetic_order": "none"}, "notes_on_the_results": {"notes": ["The plasma frequency is 4.59 eV along a, 3.91 along b and 1.95 along c, with a root mean square of 3.66. On their own k-mesh, these sums have 0.37 states per eV and atom at the Fermi level.", "The resistivity times λ is 12.8 × 10⁻¹⁶ Ω m² along a, 18.3 along b and 58.0 along c, with a harmonic mean of 20.0."]}, "run_times": {"this_property": ["r²SCAN single point with band energies, 7 runs (13 atoms, 196 k-points): from 12 s (bands at 74 k-points) to 85 s (bands at 1,056 k-points) on 16 vCPUs, summing to 5.3 min.", "BoltzTraP2, band interpolation and Boltzmann transport, 4 runs (13 atoms, 8 bands): from 3 s (74 irreducible k-points) to 8 s (1,056 irreducible k-points) on 4 vCPUs (Intel Xeon), summing to 18 s.", "Together these used 85 vCPU-minutes."]}}